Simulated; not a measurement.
{"material": "I4/mmm Ba₄As₂O(001) on R-3m LiRhO₂(0001)", "family": "junctions of semiconductors and insulators", "design": {"substrate": "LiRhO2", "film": "Ba4As2O", "fit": 1}, "method": "One abrupt interface between two stoichiometric slabs in vacuum, at 0 K, with the film strained to the substrate. Indices are on the axes of each space group's standard setting. Each crystal was relaxed beforehand in r²SCAN+rVV10 in VASP. The learned potential PET-MAD ranked its faces and endings, and with D3 chose the arrangement, and but for magnetic metals and some other magnets set the film's thinning and inner displacements and each slab's far face, which DFT holds as they are. r²SCAN+rVV10 in our DFT code (PAW, 480 eV, dipole correction) relaxed up to 6 Å on each side of the interface, and the same atoms of each slab alone, for up to three pairs of endings. The values are those of the pair with the highest work of separation less the cost of its two cuts, which is the potential's less what the bare slabs gain in DFT. Band edges are those of the unstrained bulk crystals in HSE06, plus any spin–orbit shift from r²SCAN in VASP, lined up by the atoms' potentials in each slab's middle, and followed to the interface along any field there.", "check_against_measurements": {"summary": "The valence offsets were compared with published measurements on 103 pairs, whatever face was measured, and the conduction offsets on 40, many of them derived from measured gaps. They were 0.91 and 0.93 eV off (root mean square). Half of the valence offsets were within 0.38 eV, but 19 missed by over 1 eV, and the worst by 3.9 eV. Sorted afterwards, those with a face that is said to be made neutral by a partly filled plane, or with a warning of a field, did no better than predicting no change, and those with a gap of over 6 eV were about 1.2 eV off. The work and the dipole are unchecked. About a fifth of the library was added after this comparison: most of its magnets, ordered alloys and semimetals, every crystal of over 24 atoms, and those with Pr, Nd or a noble gas.", "properties": {"valence offset": {"bar": "missed, with a mean error in a change of 0.92 eV, against a bar of 0.35 and 1.76 for predicting no change", "least_change_taken_as_resolved": "0.95 eV"}, "conduction offset": {"bar": "missed, with a mean error in a change of 0.70 eV, against a bar of 0.35 and 1.42 for predicting no change", "least_change_taken_as_resolved": "0.95 eV"}}}, "known_limit": "Our DFT code often warns that a k-mesh, which is shifted off Γ, lacks the crystal's symmetry. For 107 bulk crystals with that warning, the HSE06 gaps were within 0.1 eV of VASP's. Its effect on the slabs is untested.", "warnings": ["Nothing tests how far the two crystals would react in time, or whether this interface could be grown. Other faces, endings or oxygen contents can give very different values."], "caution": "Some of these results are doubtful; see the notes after them.", "substrate": {"formula": "LiRhO2", "space_group": "R-3m", "lattice_lengths_A": [3.034, 3.034, 13.973], "face": "(0001)", "cells_in_the_ending": 2, "outer_planes_before_relaxing": "Li, O₂ at 1.2 Å, Rh₂ at 2.3 Å", "on_the_relaxed_bare_face": "each element's outermost atom lies at a depth of 0.0 Å for Li, 0.8 Å for O and 1.9 Å for Rh", "hse06_gap_eV": 3.38, "r2scan_rvv10_gap_without_spin_orbit_coupling_eV": 1.85, "spin_orbit_coupling_included": true, "bare_ionisation_energy_eV": 3.8, "bare_electron_affinity_eV": 0.42}, "film": {"formula": "Ba4As2O", "space_group": "I4/mmm", "lattice_lengths_A": [5.136, 5.136, 17.242], "face": "(001)", "cells_in_the_ending": 1, "outer_planes_before_relaxing": "Ba, As at 0.7 Å", "on_the_relaxed_bare_face": "each element's outermost atom lies at a depth of 0.0 Å for Ba, 0.7 Å for As and 2.5 Å for O", "note": "The lattice lengths are the unstrained crystal's, and the bare levels the strained film's.", "hse06_gap_eV": 1.13, "r2scan_rvv10_gap_without_spin_orbit_coupling_eV": 0.94, "spin_orbit_coupling_included": true, "bare_ionisation_energy_eV": 3.32, "bare_electron_affinity_eV": 2.19}, "fit": "3 cells of Ba₄As₂O(001) on 10 of LiRhO₂(0001), with [010] along [10-10], in 79.7 Å² and 223 atoms; the film is strained by +2.3% and −1.5% in the plane and −0.1% along its normal", "values": {"valence_offset_eV": 2.62, "conduction_offset_eV": 0.37, "work_of_separation_J_per_m2": 1.28, "shortest_distance_across_A": 2.41, "interface_dipole_eV": 2.14, "alignment": "staggered (type II), with the lower conduction edge in LiRhO₂ and the higher valence edge in Ba₄As₂O"}, "standard_errors": {}, "definitions": {"valence_offset_eV": "The film's valence edge less the substrate's.", "conduction_offset_eV": "The film's conduction edge less the substrate's.", "work_of_separation_J_per_m2": "The energy to part the interface into two relaxed slabs, with the film still strained.", "shortest_distance_across_A": "The shortest distance between an atom of the substrate and one of the film.", "interface_dipole_eV": "How far joining raises the film's levels against the substrate's, from where a common vacuum level puts them."}, "search": ["the learned potential PET-MAD, with D3's dispersion, relaxed 32 placings, and has a work of separation of 1.50 J/m² for this one", "LiRhO₂(0001) is made neutral by a partly filled outer plane, and ends, before relaxing and in 2 cells of its face, in Li, O₂ at 1.2 Å, Rh₂ at 2.3 Å", "Ba₄As₂O ends, before relaxing and in one cell of its face, in Ba, As at 0.7 Å"], "other_endings": [], "bonding": "shortest distance across 2.41 Å (As–Li, the film's atom first); contacts within 1.17 times their covalent radii and 0.7 Å of both atoms' shortest: As–Li 6.3 per nm² at 2.41–2.60 Å, Ba–O 10.0 per nm² at 2.70–3.29 Å, Ba–Li 5.0 per nm² at 3.16–3.20 Å", "structure": {"cell_A": [[0.0, 5.256, 0.0], [-15.172, 0.0, 0.0], [0.0, 0.0, 56.0]], "symbols": "Li O O Rh Rh O O Li Li O O Rh Rh O O Li Li O O Rh Rh O O Li Li O O Rh Rh O O Li Li O O Rh Rh O O Li Li O O Rh Rh O O Li Li O O Rh Rh O O Li Li O O Rh Rh O O Li Li O O Rh Rh O O Li Li O O Rh Rh O O Li Li O O Rh Rh O O Li Li O O Rh Rh O O Li Li O O Rh Rh O O Li Li O O Rh Rh O O Li Li O O Rh Rh O O Li Li O O Rh Rh O O Li Li O O Rh Rh O O Li Li O O Rh Rh O O Li Li O O Rh Rh O O Li Li O O Rh Rh O O Li Ba As Ba Ba O As Ba Ba As Ba Ba O As Ba Ba As Ba Ba O As Ba Ba As Ba Ba O As Ba Ba As Ba Ba O As Ba Ba As Ba Ba O As Ba Ba As Ba Ba O As Ba Ba As Ba Ba O As Ba Ba As Ba Ba O As Ba", "substrate_atoms": 160, "positions_from_the_learned_potential_A": [[-12.14, 3.55, 6.58], [-10.62, 2.68, 7.35], [-12.14, 5.22, 7.42], [-12.14, 1.75, 8.44], [-10.62, 4.39, 8.51], [-10.62, 0.91, 9.55], [-12.14, 3.47, 9.58], [-10.62, 2.63, 10.79], [-12.13, 5.25, 10.81], [-12.14, 1.75, 12.03], [-10.62, 4.38, 12.03], [-10.62, 0.88, 13.11], [-12.14, 3.5, 13.11], [-12.14, 5.26, 14.2], [-10.62, 2.63, 14.2], [-12.14, 1.75, 15.44], [-10.62, 4.38, 15.44], [-10.62, 0.88, 16.68], [-12.14, 3.5, 16.68], [-12.14, 5.26, 17.77], [-10.62, 2.63, 17.77], [-10.62, 4.38, 18.85], [-12.14, 1.75, 18.85], [-10.62, 0.89, 20.03], [-12.15, 3.51, 20.04], [-12.13, 5.22, 21.3], [-10.59, 2.63, 21.33], [-10.62, 4.37, 22.4], [-12.14, 1.74, 22.34], [-12.15, 3.47, 23.42], [-10.65, 0.89, 23.48], [-11.07, 2.47, 24.55], [-9.1, 3.55, 6.58], [-7.59, 2.68, 7.35], [-9.1, 5.22, 7.42], [-9.1, 1.75, 8.44], [-7.59, 4.39, 8.51], [-7.59, 0.91, 9.55], [-9.1, 3.47, 9.58], [-7.58, 2.63, 10.79], [-9.1, 5.25, 10.81], [-9.1, 1.75, 12.03], [-7.59, 4.38, 12.03], [-7.59, 0.88, 13.11], [-9.1, 3.5, 13.11], [-9.1, 5.26, 14.2], [-7.59, 2.63, 14.2], [-9.1, 1.75, 15.44], [-7.59, 4.38, 15.44], [-7.59, 0.88, 16.68], [-9.1, 3.5, 16.68], [-9.1, 5.26, 17.77], [-7.59, 2.63, 17.77], [-7.59, 4.38, 18.85], [-9.1, 1.75, 18.85], [-7.59, 0.86, 20.08], [-9.09, 3.49, 20.07], [-9.07, 5.25, 21.38], [-7.58, 2.64, 21.38], [-7.58, 4.38, 22.48], [-9.1, 1.75, 22.44], [-9.15, 3.48, 23.57], [-7.58, 0.88, 23.56], [-7.59, 2.57, 24.45], [-6.07, 3.55, 6.58], [-4.55, 2.68, 7.35], [-6.07, 5.22, 7.42], [-6.07, 1.75, 8.44], [-4.55, 4.39, 8.51], [-4.55, 0.91, 9.55], [-6.07, 3.47, 9.58], [-4.55, 2.63, 10.79], [-6.06, 5.25, 10.81], [-6.07, 1.75, 12.03], [-4.55, 4.38, 12.03], [-4.55, 0.88, 13.11], [-6.07, 3.5, 13.11], [-6.07, 5.26, 14.2], [-4.55, 2.63, 14.2], [-6.07, 1.75, 15.44], [-4.55, 4.38, 15.44], [-4.55, 0.88, 16.68], [-6.07, 3.5, 16.68], [-6.07, 5.26, 17.77], [-4.55, 2.63, 17.77], [-4.55, 4.38, 18.85], [-6.07, 1.75, 18.85], [-4.57, 0.89, 20.03], [-6.09, 3.49, 20.07], [-6.1, 5.25, 21.37], [-4.57, 2.63, 21.32], [-4.54, 4.37, 22.39], [-6.06, 1.74, 22.43], [-6.02, 3.48, 23.56], [-4.51, 0.89, 23.47], [-4.13, 2.49, 24.53], [-3.03, 3.55, 6.58], [-1.52, 2.68, 7.35], [-3.04, 5.22, 7.42], [-3.04, 1.75, 8.44], [-1.52, 4.39, 8.51], [-1.52, 0.91, 9.55], [-3.04, 3.47, 9.58], [-1.51, 2.63, 10.79], [-3.03, 5.25, 10.81], [-3.03, 1.75, 12.03], [-1.52, 4.38, 12.03], [-1.52, 0.88, 13.11], [-3.03, 3.5, 13.11], [-3.03, 5.26, 14.2], [-1.52, 2.63, 14.2], [-3.03, 1.75, 15.44], [-1.52, 4.38, 15.44], [-1.52, 0.88, 16.68], [-3.03, 3.5, 16.68], [-3.03, 5.26, 17.77], [-1.52, 2.63, 17.77], [-1.52, 4.38, 18.85], [-3.03, 1.75, 18.85], [-1.52, 0.88, 20.02], [-3.03, 3.52, 20.04], [-3.03, 5.22, 21.29], [-1.52, 2.65, 21.28], [-1.51, 4.39, 22.37], [-3.03, 1.74, 22.33], [-3.02, 3.47, 23.4], [-1.5, 0.91, 23.43], [-1.66, 2.61, 24.4], [-15.17, 3.55, 6.58], [-13.66, 2.68, 7.35], [-0.0, 5.22, 7.42], [-0.0, 1.75, 8.44], [-13.66, 4.39, 8.51], [-13.66, 0.91, 9.55], [-0.0, 3.47, 9.58], [-13.65, 2.63, 10.79], [-15.17, 5.25, 10.81], [-15.17, 1.75, 12.03], [-13.65, 4.38, 12.03], [-13.65, 0.88, 13.11], [-15.17, 3.5, 13.11], [-15.17, 5.26, 14.2], [-13.65, 2.63, 14.2], [-15.17, 1.75, 15.44], [-13.65, 4.38, 15.44], [-13.65, 0.88, 16.68], [-15.17, 3.5, 16.68], [-15.17, 5.26, 17.77], [-13.65, 2.63, 17.77], [-13.65, 4.38, 18.85], [-15.17, 1.75, 18.85], [-13.67, 0.88, 20.02], [-0.0, 3.5, 20.03], [-15.17, 0.01, 21.3], [-13.64, 2.65, 21.28], [-13.65, 4.39, 22.37], [-15.17, 1.76, 22.34], [-0.0, 3.48, 23.52], [-13.68, 0.91, 23.43], [-13.53, 2.61, 24.4], [-10.14, 5.13, 49.42], [-7.61, 2.48, 48.69], [-10.15, 2.49, 46.49], [-7.61, 5.11, 46.41], [-10.14, 5.12, 46.86], [-7.61, 2.48, 43.97], [-10.14, 5.11, 43.29], [-7.61, 2.48, 40.71], [-10.14, 5.11, 40.03], [-7.61, 5.11, 37.69], [-10.14, 2.48, 37.69], [-7.61, 2.48, 37.69], [-10.14, 5.11, 35.35], [-7.61, 2.48, 34.67], [-10.14, 5.11, 32.1], [-7.61, 2.48, 31.42], [-10.19, 2.48, 29.13], [-7.61, 5.11, 29.16], [-10.15, 5.11, 29.46], [-7.62, 2.48, 26.89], [-9.71, 5.1, 25.65], [-5.08, 5.13, 49.42], [-2.56, 2.48, 48.69], [-5.09, 2.49, 46.49], [-2.55, 5.11, 46.41], [-5.08, 5.12, 46.86], [-2.55, 2.48, 43.97], [-5.08, 5.11, 43.29], [-2.55, 2.48, 40.71], [-5.08, 5.11, 40.03], [-2.55, 5.11, 37.69], [-5.08, 2.48, 37.69], [-2.55, 2.48, 37.69], [-5.08, 5.11, 35.35], [-2.55, 2.48, 34.67], [-5.08, 5.11, 32.1], [-2.55, 2.48, 31.42], [-5.04, 2.48, 29.13], [-2.56, 5.11, 28.92], [-5.08, 5.11, 29.47], [-2.63, 2.48, 26.72], [-5.51, 5.13, 25.63], [-0.02, 5.13, 49.42], [-12.67, 2.48, 48.69], [-0.03, 2.49, 46.49], [-12.67, 5.11, 46.41], [-0.02, 5.12, 46.86], [-12.67, 2.48, 43.97], [-0.03, 5.11, 43.29], [-12.67, 2.48, 40.71], [-0.03, 5.11, 40.03], [-12.67, 5.11, 37.69], [-0.03, 2.48, 37.69], [-12.67, 2.48, 37.69], [-0.03, 5.11, 35.35], [-12.67, 2.48, 34.67], [-0.03, 5.11, 32.1], [-12.67, 2.48, 31.42], [-0.04, 2.49, 29.1], [-12.67, 5.11, 28.93], [-0.03, 5.12, 29.42], [-12.59, 2.46, 26.72], [-0.01, 0.02, 25.49]], "relaxed_positions_A": [[-12.14, 3.55, 6.58], [-10.62, 2.68, 7.35], [-12.14, 5.22, 7.42], [-12.14, 1.75, 8.44], [-10.62, 4.39, 8.51], [-10.62, 0.91, 9.55], [-12.14, 3.47, 9.58], [-10.62, 2.63, 10.79], [-12.13, 5.25, 10.81], [-12.14, 1.75, 12.03], [-10.62, 4.38, 12.03], [-10.62, 0.88, 13.11], [-12.14, 3.5, 13.11], [-12.14, 5.26, 14.2], [-10.62, 2.63, 14.2], [-12.14, 1.75, 15.44], [-10.62, 4.38, 15.44], [-10.62, 0.88, 16.68], [-12.14, 3.5, 16.68], [-12.14, 5.26, 17.77], [-10.62, 2.63, 17.77], [-10.62, 4.38, 18.85], [-12.14, 1.75, 18.85], [-10.61, 0.88, 20.09], [-12.14, 3.51, 20.09], [-12.14, 5.23, 21.33], [-10.6, 2.64, 21.35], [-10.62, 4.38, 22.44], [-12.14, 1.74, 22.39], [-12.14, 3.48, 23.45], [-10.64, 0.9, 23.51], [-11.09, 2.43, 24.63], [-9.1, 3.55, 6.58], [-7.59, 2.68, 7.35], [-9.1, 5.22, 7.42], [-9.1, 1.75, 8.44], [-7.59, 4.39, 8.51], [-7.59, 0.91, 9.55], [-9.1, 3.47, 9.58], [-7.58, 2.63, 10.79], [-9.1, 5.25, 10.81], [-9.1, 1.75, 12.03], [-7.59, 4.38, 12.03], [-7.59, 0.88, 13.11], [-9.1, 3.5, 13.11], [-9.1, 5.26, 14.2], [-7.59, 2.63, 14.2], [-9.1, 1.75, 15.44], [-7.59, 4.38, 15.44], [-7.59, 0.88, 16.68], [-9.1, 3.5, 16.68], [-9.1, 5.26, 17.77], [-7.59, 2.63, 17.77], [-7.59, 4.38, 18.85], [-9.1, 1.75, 18.85], [-7.59, 0.87, 20.12], [-9.09, 3.5, 20.12], [-9.08, 5.26, 21.39], [-7.59, 2.65, 21.39], [-7.59, 4.39, 22.49], [-9.11, 1.75, 22.46], [-9.14, 3.5, 23.57], [-7.58, 0.89, 23.55], [-7.6, 2.57, 24.48], [-6.07, 3.55, 6.58], [-4.55, 2.68, 7.35], [-6.07, 5.22, 7.42], [-6.07, 1.75, 8.44], [-4.55, 4.39, 8.51], [-4.55, 0.91, 9.55], [-6.07, 3.47, 9.58], [-4.55, 2.63, 10.79], [-6.06, 5.25, 10.81], [-6.07, 1.75, 12.03], [-4.55, 4.38, 12.03], [-4.55, 0.88, 13.11], [-6.07, 3.5, 13.11], [-6.07, 5.26, 14.2], [-4.55, 2.63, 14.2], [-6.07, 1.75, 15.44], [-4.55, 4.38, 15.44], [-4.55, 0.88, 16.68], [-6.07, 3.5, 16.68], [-6.07, 5.26, 17.77], [-4.55, 2.63, 17.77], [-4.55, 4.38, 18.85], [-6.07, 1.75, 18.85], [-4.57, 0.88, 20.09], [-6.08, 3.5, 20.11], [-6.09, 5.26, 21.39], [-4.57, 2.64, 21.35], [-4.55, 4.38, 22.44], [-6.07, 1.75, 22.46], [-6.03, 3.5, 23.57], [-4.53, 0.9, 23.51], [-4.1, 2.45, 24.62], [-3.03, 3.55, 6.58], [-1.52, 2.68, 7.35], [-3.04, 5.22, 7.42], [-3.04, 1.75, 8.44], [-1.52, 4.39, 8.51], [-1.52, 0.91, 9.55], [-3.04, 3.47, 9.58], [-1.51, 2.63, 10.79], [-3.03, 5.25, 10.81], [-3.03, 1.75, 12.03], [-1.52, 4.38, 12.03], [-1.52, 0.88, 13.11], [-3.03, 3.5, 13.11], [-3.03, 5.26, 14.2], [-1.52, 2.63, 14.2], [-3.03, 1.75, 15.44], [-1.52, 4.38, 15.44], [-1.52, 0.88, 16.68], [-3.03, 3.5, 16.68], [-3.03, 5.26, 17.77], [-1.52, 2.63, 17.77], [-1.52, 4.38, 18.85], [-3.03, 1.75, 18.85], [-1.52, 0.88, 20.07], [-3.03, 3.51, 20.09], [-3.03, 5.23, 21.33], [-1.53, 2.65, 21.31], [-1.52, 4.39, 22.42], [-3.03, 1.74, 22.39], [-3.03, 3.48, 23.45], [-1.49, 0.9, 23.46], [-1.62, 2.62, 24.46], [-15.17, 3.55, 6.58], [-13.66, 2.68, 7.35], [-0.0, 5.22, 7.42], [-0.0, 1.75, 8.44], [-13.66, 4.39, 8.51], [-13.66, 0.91, 9.55], [-0.0, 3.47, 9.58], [-13.65, 2.63, 10.79], [-15.17, 5.25, 10.81], [-15.17, 1.75, 12.03], [-13.65, 4.38, 12.03], [-13.65, 0.88, 13.11], [-15.17, 3.5, 13.11], [-15.17, 5.26, 14.2], [-13.65, 2.63, 14.2], [-15.17, 1.75, 15.44], [-13.65, 4.38, 15.44], [-13.65, 0.88, 16.68], [-15.17, 3.5, 16.68], [-15.17, 5.26, 17.77], [-13.65, 2.63, 17.77], [-13.65, 4.38, 18.85], [-15.17, 1.75, 18.85], [-13.65, 0.88, 20.07], [-0.0, 3.5, 20.08], [-15.17, 0.0, 21.34], [-13.64, 2.65, 21.32], [-13.66, 4.39, 22.42], [-15.17, 1.76, 22.39], [-0.0, 3.48, 23.55], [-13.68, 0.9, 23.46], [-13.56, 2.62, 24.46], [-10.13, 5.12, 49.4], [-7.61, 2.47, 48.67], [-10.14, 2.48, 46.47], [-7.61, 5.1, 46.39], [-10.13, 5.11, 46.84], [-7.61, 2.47, 43.95], [-10.14, 5.1, 43.27], [-7.61, 2.47, 40.69], [-10.14, 5.1, 40.01], [-7.61, 5.1, 37.67], [-10.14, 2.47, 37.67], [-7.61, 2.47, 37.67], [-10.14, 5.1, 35.33], [-7.61, 2.47, 34.65], [-10.14, 5.1, 32.07], [-7.61, 2.47, 31.4], [-10.17, 2.47, 29.13], [-7.61, 5.1, 29.22], [-10.14, 5.1, 29.29], [-7.61, 2.46, 26.89], [-9.78, 5.08, 25.83], [-5.08, 5.12, 49.4], [-2.55, 2.47, 48.67], [-5.09, 2.48, 46.47], [-2.55, 5.1, 46.39], [-5.07, 5.11, 46.84], [-2.55, 2.47, 43.95], [-5.08, 5.1, 43.27], [-2.55, 2.47, 40.69], [-5.08, 5.1, 40.01], [-2.55, 5.1, 37.67], [-5.08, 2.47, 37.67], [-2.55, 2.47, 37.67], [-5.08, 5.1, 35.33], [-2.55, 2.47, 34.65], [-5.08, 5.1, 32.07], [-2.55, 2.47, 31.4], [-5.04, 2.47, 29.13], [-2.55, 5.09, 28.96], [-5.08, 5.1, 29.29], [-2.6, 2.45, 26.74], [-5.45, 5.1, 25.82], [-0.02, 5.12, 49.4], [-12.67, 2.47, 48.67], [-0.03, 2.48, 46.47], [-12.67, 5.1, 46.39], [-0.02, 5.11, 46.84], [-12.67, 2.47, 43.95], [-0.02, 5.1, 43.27], [-12.67, 2.47, 40.69], [-0.02, 5.1, 40.01], [-12.67, 5.1, 37.67], [-0.02, 2.47, 37.67], [-12.67, 2.47, 37.67], [-0.02, 5.1, 35.33], [-12.67, 2.47, 34.65], [-0.02, 5.1, 32.07], [-12.67, 2.47, 31.4], [-0.02, 2.48, 29.12], [-12.66, 5.08, 28.96], [-0.02, 5.12, 29.24], [-12.61, 2.44, 26.75], [-0.01, 0.02, 25.69]], "largest_force_eV_per_A": 0.039}, "notes_on_the_results": {"warnings": ["LiRhO₂'s bare levels, and so the dipole, are those of its partly filled plane, and may be far from a real surface's. So may the line-up, where the crystals hardly bond.", "The slab of Ba₄As₂O carries a field, by which its levels are put 0.21 eV higher at the interface than in its middle. The values are less sure for that."]}, "run_times": ["structure search with the learned potential PET-MAD and D3 (223 atoms): 541 s on 16 vCPUs (AMD EPYC).", "r²SCAN+rVV10 potentials and edges of a bulk crystal in our DFT code, 2 runs (4 to 7 atoms): 6 to 7 s each on 16 vCPUs (AMD EPYC).", "HSE06 band edges of a bulk crystal in our DFT code, 2 runs (4 to 7 atoms): 5 to 10 s each on 16 vCPUs (AMD EPYC).", "r²SCAN+rVV10 relaxation of a slab in our DFT code, 3 runs (63 to 223 atoms): 129 to 1,780 s each on 16 vCPUs (Intel Xeon).", "r²SCAN+rVV10 single point of a slab in our DFT code, 3 runs (63 to 223 atoms): 73 to 715 s each on 16 vCPUs (Intel Xeon)."]}